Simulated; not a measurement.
{"series": "Adsorption of the hydrides of Si, P, S and Cl on hydroxylated monoclinic HfO₂(-111), with 2.3 terminal OH and 2.3 bridging OH per nm², beyond DFT", "what_changes": "the element", "about": "These values are gathered from the members' own records, and the series may have further members that aren't given here. A pair of members is compared in the methods that have both. The methods disagree on it if two put it in opposite orders, each by more than any stated margin, and it's otherwise too close to tell if one is within that margin. Signs are counted likewise. A percentage is null where the mean size is within the margin. Agreement between methods doesn't show that they're right.", "quantities": [{"quantity": "adsorption energy, in eV", "methods_and_checks": ["Plane-wave PAW DFT, with one adsorbate in a periodic slab's cell. A learned potential proposed the poses, r²SCAN+rVV10 relaxed the best, and the other functionals took its lowest structure, which they relaxed again on metals and left as it was elsewhere, so another form may be lower in them. Each value is for the lowest structure found in which the adsorbate stays whole, counted from the clean slab and the free adsorbate, and is negative for binding. A member that reacted in every start, or in effect in its lowest structure, is missing. Reactions weren't searched for and no barrier was calculated, so a member with no remark on a lower product may be only metastable too. Members can also differ in their cell, as each one's coverage shows, and unlike surfaces in their slab's thickness and in how fully they're ended. The methods beyond DFT are single points on r²SCAN+rVV10's structures. The RPA takes the whole slab and PBEsol's orbitals, and rSE adds renormalised single excitations. A CCSD(T)-corrected value is RPA+rSE's on the slab, or failing that r²SCAN+rVV10's, plus CCSD(T)'s difference from it on a capped cluster."], "members": [{"member": "SiH4", "note": "0.8 per nm²; Si bonded to the surface's O at 1.71 Å; in r²SCAN+rVV10 its class is unchecked against measurements; in RPA+rSE its class is unchecked against measurements", "RPA+rSE": -0.39, "RPA": -0.24, "r²SCAN+rVV10": -0.57, "rev-vdW-DF2": -0.28, "RPBE-D3": -0.11, "HSE06-D3": -0.71, "ωB97M-V": -0.48}, {"member": "PH3", "note": "0.8 per nm²; P bonded to the surface's Hf at 2.88 Å; in r²SCAN+rVV10 its class is unchecked against measurements; in RPA+rSE its class is unchecked against measurements", "RPA+rSE": -0.82, "RPA": -0.68, "r²SCAN+rVV10": -0.78, "rev-vdW-DF2": -0.67, "RPBE-D3": -0.66, "HSE06-D3": -0.87, "ωB97M-V": -0.8}, {"member": "H2S", "note": "0.8 per nm²; S bonded to the surface's Hf at 2.82 Å, hydrogen-bonded; in r²SCAN+rVV10 its class is unchecked against measurements; in RPA+rSE its class is unchecked against measurements", "RPA+rSE": -0.92, "RPA": -0.77, "r²SCAN+rVV10": -0.95, "rev-vdW-DF2": -0.83, "RPBE-D3": -0.8, "HSE06-D3": -0.99, "ωB97M-V": -0.89}, {"member": "HCl", "note": "0.8 per nm²; Cl bonded to the surface's Hf at 3.02 Å, hydrogen-bonded; the search also met a lower product of a reaction, at -1.68 eV in r²SCAN+rVV10; in r²SCAN+rVV10 its class is unchecked against measurements; in RPA+rSE its class is unchecked against measurements", "RPA+rSE": -0.59, "RPA": -0.45, "r²SCAN+rVV10": -0.61, "rev-vdW-DF2": -0.51, "RPBE-D3": -0.47, "HSE06-D3": -0.6, "ωB97M-V": -0.59}], "agreement": {"margin": 0.05, "all methods": {"on_each_member's_sign": {"agree": 4, "disagree": 0}, "on_each_pair's_order": {"agree": 5, "disagree": 1}}, "RPA against RPA+rSE": {"on_each_member's_sign": {"agree": 4, "disagree": 0}, "on_each_pair's_order": {"agree": 6, "disagree": 0}, "mean_difference": 0.145, "mean_absolute_difference_as_percent_of_the_mean_size": 21.3, "mean_absolute_difference_in_changes_between_members_as_percent_of_their_mean_size": 2.2}, "r²SCAN+rVV10 against RPA+rSE": {"on_each_member's_sign": {"agree": 4, "disagree": 0}, "on_each_pair's_order": {"agree": 5, "disagree": 0, "too_close_to_tell": 1}, "mean_difference": -0.0475, "mean_absolute_difference_as_percent_of_the_mean_size": 9.9, "mean_absolute_difference_in_changes_between_members_as_percent_of_their_mean_size": 36.8}, "rev-vdW-DF2 against RPA+rSE": {"on_each_member's_sign": {"agree": 4, "disagree": 0}, "on_each_pair's_order": {"agree": 6, "disagree": 0}, "mean_difference": 0.107, "mean_absolute_difference_as_percent_of_the_mean_size": 15.8, "mean_absolute_difference_in_changes_between_members_as_percent_of_their_mean_size": 12.6}, "RPBE-D3 against RPA+rSE": {"on_each_member's_sign": {"agree": 4, "disagree": 0}, "on_each_pair's_order": {"agree": 6, "disagree": 0}, "mean_difference": 0.17, "mean_absolute_difference_as_percent_of_the_mean_size": 25.0, "mean_absolute_difference_in_changes_between_members_as_percent_of_their_mean_size": 28.6}, "HSE06-D3 against RPA+rSE": {"on_each_member's_sign": {"agree": 4, "disagree": 0}, "on_each_pair's_order": {"agree": 5, "disagree": 1}, "mean_difference": -0.112, "mean_absolute_difference_as_percent_of_the_mean_size": 16.5, "mean_absolute_difference_in_changes_between_members_as_percent_of_their_mean_size": 52.2}, "ωB97M-V against RPA+rSE": {"on_each_member's_sign": {"agree": 4, "disagree": 0}, "on_each_pair's_order": {"agree": 6, "disagree": 0}, "mean_difference": -0.01, "mean_absolute_difference_as_percent_of_the_mean_size": 5.1, "mean_absolute_difference_in_changes_between_members_as_percent_of_their_mean_size": 20.9}}}]}